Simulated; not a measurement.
{"formula": "La8Bi3As3", "space_group": "C2", "property": "orbital make-up of the electronic states", "method": {"name": "r²SCAN+rVV10, with Löwdin's projections of the states", "program": "our DFT code", "known_error": "In our tests on 61 crystals, our DFT code and VASP agreed within 0.05 eV on a centre and 1 point on a share nine times in ten, but another choice of orbitals often changes a share by 10 to 60% of itself, and typically moves a centre by 0.1 eV, or by 0.3 for an early metal's d and 0.7 for a metal's p."}, "notes": ["Our DFT code projects the states on free atoms' orbitals, made orthogonal by Löwdin's method, and our own script averages over energy, so counts and shares are approximate.", "A shell's centre is the mean energy of the middle 80% of its filled states, over all its element's atoms, and its marks are the means around their 10% and 90% points. Its count includes its share of the bonds, so a formally empty shell has one too.", "Energies are from the Fermi level, and states are counted down to −12 eV, or −17 for La 5d, Bi 6s, Bi 6p, As 4s and As 4p. A shell may have gaps between its marks, so its centre is a mean and needn't be a level. Weight in a distant band can pull a mark far out, and the centre too.", "Densities of states are of both spins, and are converged to about 5%, except beside narrow peaks and in dips. Those at the Fermi level are averaged over about 0.1 eV, so beside a steep edge they take in its tail.", "The rest of the states lies in shells that aren't named, such as most elements' outer s, or in no orbital, as between the atoms. Most metals' empty p shells aren't projected on, so their neighbours' counts and shares take in part of that weight.", "The d shell of La is wide enough to take in part of the neighbours' states, so its weight in the filled states and at the Fermi level can be too high.", "The f shell of La is empty in the free atom, so its count is mixed in from other states, and its weight in the filled states and at the Fermi level depends much on the projection.", "These states are calculated without spin–orbit coupling, which would split Bi 6p."], "caution": "The crystal's structure or ground state is in some doubt; see the notes after the results.", "values": {"filled_shells": {"La 5d": {"electrons_per_atom": 2.1, "centre_eV": null, "lower_mark_eV": null, "upper_mark_eV": -0.2}, "La 4f": {"electrons_per_atom": 0.2, "centre_eV": -1.7, "lower_mark_eV": -4.2, "upper_mark_eV": -0.1}, "Bi 6s": {"electrons_per_atom": 1.5, "centre_eV": -10.88, "lower_mark_eV": -11.1, "upper_mark_eV": -10.6}, "Bi 6p": {"electrons_per_atom": 3.6, "centre_eV": -2.43, "lower_mark_eV": -3.6, "upper_mark_eV": -1.6}, "As 4s": {"electrons_per_atom": 1.5, "centre_eV": -10.57, "lower_mark_eV": -10.8, "upper_mark_eV": -10.4}, "As 4p": {"electrons_per_atom": 3.7, "centre_eV": -2.72, "lower_mark_eV": -3.6, "upper_mark_eV": -1.9}}, "states_at_the_fermi_level_per_eV_per_atom": 0.8, "mean_states_per_eV_per_atom_in_ranges_from_the_fermi_level": {"−1.5 to 0 eV": 0.35, "−0.3 to 0 eV": 0.85, "0 to 0.3 eV": 0.73, "0 to 1.5 eV": 1.1}, "shares_at_the_fermi_level_percent": {"La 5d": 81, "La 4f": 8, "Bi 6p": 3, "As 4p": 3, "the rest": 5}, "states_at_the_fermi_level_per_eV_per_atom_of_its_element": {"La 5d": 1.13, "La 4f": 0.11, "Bi 6s": 0.008, "Bi 6p": 0.12, "As 4s": 0.006, "As 4p": 0.1}}, "structure": {"cell": {"a": 13.419, "b": 9.46, "c": 9.478, "beta": 134.19}, "sites": [["La", "4c", 0.0755, 0, 0.4023], ["La", "4c", 0.0828, 0.381, 0.2785], ["La", "4c", 0.1585, 0.6235, 0.7101], ["La", "4c", 0.1892, 0.7715, 0.1329], ["Bi", "2a", 0, 0.0804, 0], ["Bi", "4c", 0.2426, 0.4438, 0.1084], ["As", "2b", 0, 0.3085, 0.5], ["As", "4c", 0.1262, 0.6942, 0.3695]], "relaxed_in": "r²SCAN+rVV10", "starting_structure": "a guess, made by putting other elements into another crystal's structure, and relaxing or resizing it with learned potentials"}, "ground_state": {"method": "r²SCAN+rVV10", "program": "our DFT code", "energy_above_hull_meV_per_atom": 53, "magnetic_order": "ferromagnetic", "kind_of_order_is_decided_in_this_method": false}, "notes_on_the_results": {"notes": ["Part of La 5d lies far down, among the s bands, which pull its lower mark down to −6.7 eV, and can pull its centre too, which comes out at −2.09 eV, so neither is given as a value.", "Within 1.5 eV of the Fermi level the density of states, per eV and atom and averaged over about 0.1 eV, is highest (2.78) at the upper end of that range. Unaveraged, it is under 0.002, as in a gap or a very light band, from about −1.02 to −0.82 eV.", "The remaining notes are on the crystal's structure and ground state.", "The magnetic order is undecided, since a rougher run with opposed spins, which are slight within the atomic spheres, ended near or below parallel spins and wasn't followed up. DFT often gives a metal weak moments that the real one lacks, so this one's may not be real."]}, "run_times": {"this_property": ["Our DFT code, r²SCAN+rVV10 single point with density of states (14 atoms, 6×6×6 k-mesh, 10×10×10 k-mesh for the density of states, spin-polarised): 16 min on 16 vCPUs (AMD EPYC)."]}}